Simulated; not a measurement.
{"material": "Fm-3m Ir₂P(100) on F-43m AlSb(100)", "family": "metals on semiconductors and insulators", "design": {"substrate": "AlSb", "film": "Ir2P", "fit": 1}, "method": "One abrupt interface between two stoichiometric slabs in vacuum, at 0 K, with the film strained to the substrate. Indices are on the axes of each space group's standard setting. Each crystal was relaxed beforehand in r²SCAN+rVV10 in VASP. The learned potential PET-MAD ranked its faces and endings, and with D3 chose the arrangement, and but for magnetic metals and some other magnets set the film's thinning and inner displacements and each slab's far face, which DFT holds as they are. r²SCAN+rVV10 in our DFT code (PAW, 480 eV, dipole correction) relaxed up to 6 Å on each side of the interface, and the same atoms of each slab alone, for up to three pairs of endings. The values are those of the pair with the highest work of separation less the cost of its two cuts, which is the potential's less what the bare slabs gain in DFT. Band edges are those of the unstrained bulk crystals in HSE06, plus any spin–orbit shift from r²SCAN in VASP, lined up by the atoms' potentials in each slab's middle, and followed to the interface along any field there.", "check_against_measurements": {"summary": "The barriers were compared with published measurements on 249 pairs, whatever face was measured and with a pair's two barriers related by its measured gap, and were 0.45 eV off for electrons and 0.53 for holes (root mean square), with the largest misses on wide gaps. Their differences between two substrates under one metal beat predicting none, though for electrons only narrowly without the gaps of over 5 eV, but those between two metals on one substrate didn't: they were 0.44 eV off against 0.38, though 70% of those measured at 0.2 eV or more had the right sign. The works were compared with those of 62 pairs, mostly from liquid drops on ceramics or glass and then raised by 28% (the median by which the solid metals' calculated surface energies exceed their liquids' measured surface tensions), and were 0.76 J/m² too high on average, most of all on nitrides, SiC and diamond, and their differences were worse than predicting none (1.04 against 0.54 J/m²). The dipole is unchecked. Where two metals' barriers were calculated to differ by 0.65 eV or more, the measured difference was typically a third of that, so a ranking of metals is the calculation's, and may not hold in real contacts. The 25 electron barriers that were calculated at 0.6 eV or less, with 1.5 eV or more for holes, were 0.5 eV too low on average. About a fifth of the library was added after this comparison: most of its magnets, ordered alloys and semimetals, every crystal of over 24 atoms, and those with Pr, Nd or a noble gas. Eleven electron barriers with those metals, seven of them Cr's, were then 0.77 eV off, or 0.43 without Cr on BN, which was 2.2 eV too low. Three more were stopped unfinished.", "properties": {"electron barrier": {"bar": "missed, with an error in a change of substrate of 0.63 eV, against a bar of 0.40 and 1.31 for predicting no change", "least_change_taken_as_resolved": "0.65 eV"}, "hole barrier": {"bar": "missed, with an error in a change of substrate of 0.80 eV, against a bar of 0.40 and 1.71 for predicting no change", "least_change_taken_as_resolved": "0.8 eV"}}, "failed": {"a barrier's change between two metals on one substrate": "an error of 0.44 eV, against a bar of 0.40 and 0.38 for predicting no change", "work of separation": "an error in a change of 1.04 J/m², against a bar of 0.45 and 0.54 for predicting no change"}}, "known_limit": "Against measurements of liquid metals on crystals with a gap, this method's works of separation did worse than predicting no change. They are those of ideal, clean faces, and can be many times the measured ones, above all on diamond, SiC and nitrides. Our DFT code often warns that a k-mesh, which is shifted off Γ, lacks the crystal's symmetry. For 107 bulk crystals with that warning, the HSE06 gaps were within 0.1 eV of VASP's. Its effect on the slabs is untested.", "warnings": ["Nothing tests how far the two crystals would react in time, or whether this interface could be grown. Other faces, endings or oxygen contents can give very different values."], "caution": "Some of these results are doubtful; see the notes after them.", "substrate": {"formula": "AlSb", "space_group": "F-43m", "lattice_lengths_A": [6.165, 6.165, 6.165], "face": "(100)", "cells_in_the_ending": 2, "outer_planes_before_relaxing": "Al, Sb₂ at 1.5 Å", "on_the_relaxed_bare_face": "each element's outermost atom lies at a depth of 0.0 Å for Sb and 0.2 Å for Al", "hse06_gap_eV": 1.55, "r2scan_rvv10_gap_without_spin_orbit_coupling_eV": 1.45, "spin_orbit_coupling_included": true, "bare_ionisation_energy_eV": 5.06, "bare_electron_affinity_eV": 3.51}, "film": {"formula": "Ir2P", "space_group": "Fm-3m", "lattice_lengths_A": [5.531, 5.531, 5.531], "face": "(100)", "cells_in_the_ending": 1, "outer_planes_before_relaxing": "Ir₂, P at 1.4 Å, Ir₂ at 2.8 Å", "on_the_relaxed_bare_face": "each element's outermost atom lies at a depth of 0.0 Å for Ir and 1.3 Å for P", "note": "The lattice lengths are the unstrained crystal's, and the bare levels the strained film's.", "bare_work_function_eV": 5.11}, "fit": "5 cells of Ir₂P(100) on 4 of AlSb(100), with [031] along [01-1], in 76.0 Å² and 139 atoms; the film is strained by −0.3% and −0.3% in the plane and +0.2% along its normal", "values": {"electron_barrier_eV": 1.01, "hole_barrier_eV": 0.54, "work_of_separation_J_per_m2": 3.96, "shortest_distance_across_A": 2.4, "interface_dipole_eV": 0.59}, "standard_errors": {}, "definitions": {"electron_barrier_eV": "The substrate's conduction edge less the Fermi level.", "hole_barrier_eV": "The Fermi level less the substrate's valence edge.", "work_of_separation_J_per_m2": "The energy to part the interface into two relaxed slabs, with the film still strained.", "shortest_distance_across_A": "The shortest distance between an atom of the substrate and one of the film.", "interface_dipole_eV": "How far joining raises the film's levels against the substrate's, from where a common vacuum level puts them."}, "search": ["the learned potential PET-MAD, with D3's dispersion, relaxed 32 placings of 4 pairs of endings, and has a work of separation of 3.83 J/m² for this one", "AlSb(100) is made neutral by a partly filled outer plane, and ends, before relaxing and in 2 cells of its face, in Al, Sb₂ at 1.5 Å", "Ir₂P ends, before relaxing and in one cell of its face, in Ir₂, P at 1.4 Å, Ir₂ at 2.8 Å"], "other_endings": ["in the same DFT with AlSb ending in Sb, Al₂ at 1.5 Å, which ranks 0.45 J/m² behind: electron barrier 1.27 eV, hole barrier 0.29 eV, dipole −0.26 eV and work of separation 3.84 J/m², with a bare ionisation energy of 5.66 eV for AlSb and Ir–Al nearest across (its joined cell's furthest atom, of Sb, moved 1.48 Å; less sure, for a field in a slab, states deep in a bare slab's gap and a rearranged joined cell)"], "bonding": "shortest distance across 2.40 Å (Ir–Al, the film's atom first); contacts within 1.17 times their covalent radii and 0.7 Å of both atoms' shortest: Ir–Al 23.7 per nm² at 2.40–2.80 Å, Ir–Sb 18.4 per nm² at 2.59–2.98 Å", "structure": {"cell_A": [[0.0, 8.719, 0.0], [-8.719, 0.0, 0.0], [0.0, 0.0, 50.4]], "symbols": "Al Sb Sb Al Al Sb Sb Al Al Sb Sb Al Al Sb Sb Al Al Sb Sb Al Al Sb Sb Al Al Sb Sb Al Al Sb Sb Al Al Sb Sb Al Al Sb Sb Al Al Sb Sb Al Al Sb Sb Al Al Sb Sb Al Al Sb Sb Al Al Sb Sb Al Al Sb Sb Al P Ir Ir P Ir Ir P Ir Ir P Ir Ir P Ir Ir P Ir Ir P Ir Ir P Ir Ir P Ir Ir P Ir Ir P Ir Ir P Ir Ir P Ir Ir P Ir Ir P Ir Ir P Ir Ir P Ir Ir P Ir Ir P Ir Ir P Ir Ir P Ir Ir P Ir Ir P Ir Ir P Ir Ir P Ir Ir", "substrate_atoms": 64, "positions_from_the_learned_potential_A": [[-8.71, 0.04, 8.27], [-6.8, 4.37, 7.53], [-1.9, 4.37, 7.54], [-6.52, 2.19, 9.12], [-2.18, 2.19, 9.12], [-8.71, 2.14, 10.71], [-8.71, 6.58, 10.72], [-0.0, 0.0, 12.25], [-0.0, 4.36, 12.25], [-6.54, 4.36, 13.79], [-2.18, 4.36, 13.79], [-6.54, 2.18, 15.33], [-2.18, 2.18, 15.33], [-8.72, 2.18, 16.87], [-8.72, 6.54, 16.87], [-8.72, 0.0, 18.42], [-8.72, 4.36, 18.42], [-6.54, 4.36, 19.96], [-2.18, 4.36, 19.96], [-6.54, 2.18, 21.5], [-2.18, 2.18, 21.5], [-8.72, 2.18, 23.04], [-8.72, 6.54, 23.04], [-8.72, 0.0, 24.58], [-0.0, 4.36, 24.58], [-6.65, 4.5, 26.22], [-2.13, 4.47, 26.15], [-6.34, 2.14, 27.44], [-1.62, 4.33, 28.87], [-0.4, 1.53, 28.41], [-0.48, 7.15, 28.76], [-7.55, 4.05, 28.91], [-4.35, 4.4, 8.27], [-2.44, 0.01, 7.53], [-6.26, 0.01, 7.54], [-2.16, 6.55, 9.12], [-6.54, 6.55, 9.12], [-4.35, 6.5, 10.71], [-4.35, 2.22, 10.72], [-4.36, 4.36, 12.25], [-4.36, 0.0, 12.25], [-2.18, 0.0, 13.79], [-6.54, 0.0, 13.79], [-2.18, 6.54, 15.33], [-6.54, 6.54, 15.33], [-4.36, 6.54, 16.87], [-4.36, 2.18, 16.87], [-4.36, 4.36, 18.42], [-4.36, 0.0, 18.42], [-2.18, 0.0, 19.96], [-6.54, 0.0, 19.96], [-2.18, 6.54, 21.5], [-6.54, 6.54, 21.5], [-4.36, 6.54, 23.04], [-4.36, 2.18, 23.04], [-4.36, 4.36, 24.58], [-4.36, 0.0, 24.58], [-2.18, 0.66, 25.86], [-6.47, 8.5, 26.2], [-2.46, 6.97, 26.8], [-6.04, 8.6, 28.95], [-4.48, 5.41, 28.78], [-3.76, 2.21, 28.27], [-3.34, 8.08, 28.95], [-3.37, 8.01, 42.87], [-2.49, 6.27, 41.61], [-1.62, 0.16, 41.61], [-2.49, 1.91, 40.23], [-1.62, 0.17, 38.84], [-4.24, 1.04, 38.84], [-3.37, 8.01, 37.47], [-4.24, 1.04, 36.09], [-1.62, 0.17, 36.09], [-2.5, 1.91, 34.71], [-1.62, 0.17, 33.31], [-2.5, 6.27, 33.3], [-3.34, 8.03, 31.92], [-4.28, 1.04, 30.55], [-1.58, 0.19, 30.5], [-8.6, 1.03, 42.87], [-7.73, 8.01, 41.61], [-6.85, 1.91, 41.61], [-7.73, 3.65, 40.23], [-6.85, 1.91, 38.84], [-0.75, 2.78, 38.84], [-8.6, 1.04, 37.47], [-0.75, 2.78, 36.09], [-6.86, 1.91, 36.09], [-7.73, 3.65, 34.71], [-6.85, 1.91, 33.26], [-7.72, 8.01, 33.38], [-8.57, 1.03, 31.96], [-0.67, 2.81, 30.65], [-6.84, 1.95, 29.99], [-1.62, 4.52, 42.87], [-0.75, 2.78, 41.61], [-8.6, 5.39, 41.61], [-0.75, 7.14, 40.23], [-8.6, 5.4, 38.84], [-2.49, 6.27, 38.84], [-1.62, 4.53, 37.47], [-2.5, 6.27, 36.09], [-8.6, 5.4, 36.09], [-0.76, 7.14, 34.71], [-8.6, 5.4, 33.34], [-0.75, 2.78, 33.36], [-1.62, 4.51, 31.97], [-2.46, 6.24, 30.48], [-8.59, 5.42, 30.57], [-6.85, 6.27, 42.87], [-5.98, 4.52, 41.61], [-5.11, 7.14, 41.61], [-5.98, 0.17, 40.23], [-5.11, 7.14, 38.84], [-7.73, 8.01, 38.84], [-6.86, 6.27, 37.47], [-7.73, 8.01, 36.09], [-5.11, 7.14, 36.09], [-5.97, 0.17, 34.71], [-5.1, 7.14, 33.35], [-5.99, 4.52, 33.39], [-6.85, 6.27, 31.98], [-7.68, 8.04, 30.65], [-5.08, 7.12, 30.61], [-5.11, 2.78, 42.87], [-4.24, 1.03, 41.61], [-3.37, 3.65, 41.61], [-4.24, 5.4, 40.23], [-3.37, 3.65, 38.84], [-5.98, 4.52, 38.84], [-5.11, 2.78, 37.47], [-5.98, 4.53, 36.09], [-3.37, 3.65, 36.09], [-4.24, 5.4, 34.71], [-3.38, 3.65, 33.31], [-4.24, 1.03, 33.33], [-5.12, 2.76, 31.92], [-5.97, 4.5, 30.67], [-3.34, 3.62, 30.5]], "relaxed_positions_A": [[-8.71, 0.04, 8.27], [-6.8, 4.37, 7.53], [-1.9, 4.37, 7.54], [-6.52, 2.19, 9.12], [-2.18, 2.19, 9.12], [-8.71, 2.14, 10.71], [-8.71, 6.58, 10.72], [0.0, 0.0, 12.25], [0.0, 4.36, 12.25], [-6.54, 4.36, 13.79], [-2.18, 4.36, 13.79], [-6.54, 2.18, 15.33], [-2.18, 2.18, 15.33], [-8.72, 2.18, 16.87], [-8.72, 6.54, 16.87], [-8.72, 0.0, 18.42], [-8.72, 4.36, 18.42], [-6.54, 4.36, 19.96], [-2.18, 4.36, 19.96], [-6.54, 2.18, 21.5], [-2.18, 2.18, 21.5], [-8.72, 2.18, 23.04], [-8.72, 6.54, 23.04], [-8.72, 0.0, 24.58], [0.0, 4.36, 24.58], [-6.64, 4.56, 26.17], [-2.11, 4.12, 26.09], [-6.53, 2.16, 27.32], [-1.39, 4.35, 28.83], [-0.29, 1.71, 28.45], [0.1, 7.33, 28.64], [-7.34, 4.25, 29.02], [-4.35, 4.4, 8.27], [-2.44, 0.01, 7.53], [-6.26, 0.01, 7.54], [-2.16, 6.55, 9.12], [-6.54, 6.55, 9.12], [-4.35, 6.5, 10.71], [-4.35, 2.22, 10.72], [-4.36, 4.36, 12.25], [-4.36, 0.0, 12.25], [-2.18, 0.0, 13.79], [-6.54, 0.0, 13.79], [-2.18, 6.54, 15.33], [-6.54, 6.54, 15.33], [-4.36, 6.54, 16.87], [-4.36, 2.18, 16.87], [-4.36, 4.36, 18.42], [-4.36, 0.0, 18.42], [-2.18, 0.0, 19.96], [-6.54, 0.0, 19.96], [-2.18, 6.54, 21.5], [-6.54, 6.54, 21.5], [-4.36, 6.54, 23.04], [-4.36, 2.18, 23.04], [-4.36, 4.36, 24.58], [-4.36, 0.0, 24.58], [-2.25, 0.15, 26.09], [-6.44, 8.49, 26.17], [-2.19, 6.49, 27.24], [-5.76, 8.77, 29.02], [-4.48, 5.67, 28.64], [-4.05, 2.57, 28.43], [-2.98, 8.65, 28.82], [-3.08, 8.22, 42.94], [-2.21, 6.48, 41.69], [-1.34, 0.38, 41.69], [-2.21, 2.12, 40.31], [-1.34, 0.38, 38.92], [-3.95, 1.25, 38.92], [-3.08, 8.23, 37.55], [-3.96, 1.25, 36.17], [-1.34, 0.38, 36.17], [-2.21, 2.13, 34.79], [-1.31, 0.39, 33.39], [-2.21, 6.49, 33.28], [-3.04, 8.29, 32.02], [-3.98, 1.3, 30.7], [-1.3, 0.32, 30.58], [-8.31, 1.25, 42.94], [-7.44, 8.22, 41.69], [-6.57, 2.12, 41.69], [-7.44, 3.87, 40.31], [-6.57, 2.12, 38.92], [-0.47, 2.99, 38.92], [-8.31, 1.25, 37.55], [-0.47, 3.0, 36.17], [-6.57, 2.12, 36.17], [-7.45, 3.87, 34.79], [-6.56, 2.13, 33.3], [-7.41, 8.24, 33.45], [-8.28, 1.24, 32.0], [-0.41, 2.98, 30.71], [-6.55, 2.15, 30.0], [-1.34, 4.74, 42.94], [-0.47, 2.99, 41.69], [-8.31, 5.61, 41.69], [-0.47, 7.35, 40.31], [-8.31, 5.61, 38.92], [-2.21, 6.48, 38.92], [-1.34, 4.74, 37.55], [-2.21, 6.48, 36.17], [-8.31, 5.61, 36.17], [-0.47, 7.35, 34.77], [-8.32, 5.64, 33.4], [-0.46, 3.01, 33.43], [-1.35, 4.7, 32.02], [-2.19, 6.5, 29.8], [-8.43, 5.66, 30.63], [-6.57, 6.48, 42.94], [-5.7, 4.74, 41.69], [-4.83, 7.35, 41.69], [-5.7, 0.38, 40.31], [-4.83, 7.35, 38.92], [-7.44, 8.23, 38.92], [-6.57, 6.48, 37.55], [-7.44, 8.23, 36.17], [-4.83, 7.36, 36.17], [-5.69, 0.38, 34.79], [-4.82, 7.34, 33.4], [-5.72, 4.73, 33.45], [-6.56, 6.49, 32.05], [-7.38, 8.22, 30.74], [-4.68, 7.34, 30.63], [-4.83, 2.99, 42.94], [-3.95, 1.25, 41.69], [-3.08, 3.86, 41.69], [-3.95, 5.61, 40.31], [-3.08, 3.87, 38.92], [-5.7, 4.74, 38.92], [-4.83, 3.0, 37.55], [-5.7, 4.74, 36.17], [-3.08, 3.87, 36.17], [-3.95, 5.62, 34.77], [-3.1, 3.87, 33.39], [-3.95, 1.25, 33.42], [-4.85, 3.03, 31.99], [-5.72, 4.79, 30.74], [-3.09, 3.96, 30.57]], "largest_force_eV_per_A": 0.05}, "notes_on_the_results": {"warnings": ["AlSb's bare levels, and so the dipole, are those of its partly filled plane, and may be far from a real surface's. So may the line-up, where the crystals hardly bond.", "The joined cell has rearranged, moving an atom of Al in AlSb by 2.7 Å, and another search could end elsewhere.", "Alone, the slab of AlSb has rearranged, moving an atom of Al by 1.6 Å. Its bare levels are that slab's, and the work is measured against it."]}, "run_times": ["structure search with the learned potential PET-MAD and D3 (139 atoms): 331 s on 16 vCPUs (Intel Xeon).", "r²SCAN+rVV10 potentials and edges of a bulk crystal in our DFT code (2 atoms): 8 s on 16 vCPUs (AMD EPYC).", "HSE06 band edges of a bulk crystal in our DFT code (2 atoms): 15 s on 16 vCPUs (AMD EPYC).", "r²SCAN+rVV10 relaxation of a slab in our DFT code, 5 runs (64 to 139 atoms): 73 to 1,330 s each on 16 vCPUs (AMD EPYC, Intel Xeon).", "r²SCAN+rVV10 single point of a slab in our DFT code, 5 runs (64 to 139 atoms): 113 to 629 s each on 16 vCPUs (Intel Xeon)."]}